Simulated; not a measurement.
{"formula": "Y2CrIr3", "space_group": "R-3m", "property": "altermagnetism and spin splitting", "method": {"name": "r²SCAN", "program": "dft", "known_error": "Its classing of a given order agreed with a second analysis for all 137 antiferromagnets in our tests, so it is as sure as the calculated order and structure."}, "notes": ["In the calculated order, spins are opposed in all of the Cr–Cr pairs at 5.16 Å and in none at 5.49 Å. The real crystal's pattern can be another.", "The values leave out spin–orbit coupling.", "The remaining notes are on the crystal's structure and ground state.", "r²SCAN can give a metal moments that are too large, or that the real one lacks, and can choose the wrong order."], "values": {"is_altermagnet": false, "largest_spin_moment_within_a_sphere_μB": 2.45}, "structure": {"cell": {"a": 5.49, "c": 12.206}, "sites": [["Y", "6c", 0, 0, 0.3737], ["Cr", "3a", 0, 0, 0], ["Ir", "9d", 0.5, 0, 0.5]], "relaxed_in": "r²SCAN", "starting_structure": "a guess, made by putting other elements into another crystal's structure, and relaxing or resizing it with learned potentials"}, "ground_state": {"method": "r²SCAN", "program": "dft", "energy_above_hull_meV_per_atom": 0, "magnetic_order": "antiferromagnetic"}, "notes_on_the_results": {"notes": ["It isn't an altermagnet, since a translation takes one spin's atoms to the other's, which makes the two spins' bands the same at every k-point. None of the orders that were searched is one."]}}